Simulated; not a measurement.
{"material": "Ibam SiS₂(010) on Fm-3m PbSe(100)", "family": "junctions of semiconductors and insulators", "design": {"substrate": "PbSe", "film": "SiS2", "fit": 1}, "method": "One abrupt interface between two stoichiometric slabs in vacuum, at 0 K, with the film strained to the substrate. Indices are on the axes of each space group's standard setting. Each crystal was relaxed beforehand in r²SCAN+rVV10 in VASP. The learned potential PET-MAD ranked its faces and endings, and with D3 chose the arrangement, and but for magnetic metals and some other magnets set the film's thinning and inner displacements and each slab's far face, which DFT holds as they are. r²SCAN+rVV10 in our DFT code (PAW, 480 eV, dipole correction) relaxed up to 6 Å on each side of the interface, and the same atoms of each slab alone, for up to three pairs of endings. The values are those of the pair with the highest work of separation less the cost of its two cuts, which is the potential's less what the bare slabs gain in DFT. Band edges are those of the unstrained bulk crystals in HSE06, plus any spin–orbit shift, lined up by the atoms' potentials in each slab's middle, and followed to the interface along any field there. The spin–orbit shifts of PbSe are HSE06's own, on that build. They're how far the whole zone's edges move, against the mean potential, when the coupling is turned on.", "check_against_measurements": {"summary": "The valence offsets were compared with published measurements on 103 pairs, whatever face was measured, and the conduction offsets on 40, many of them derived from measured gaps. They were 0.91 and 0.93 eV off (root mean square). Half of the valence offsets were within 0.38 eV, but 19 missed by over 1 eV, and the worst by 3.9 eV. Sorted afterwards, those with a face that is said to be made neutral by a partly filled plane, or with a warning of a field, did no better than predicting no change, and those with a gap of over 6 eV were about 1.2 eV off. The work and the dipole are unchecked. About a fifth of the library was added after this comparison: most of its magnets, ordered alloys and semimetals, every crystal of over 24 atoms, and those with Pr, Nd or a noble gas.", "properties": {"valence offset": {"bar": "missed, with a mean error in a change of 0.92 eV, against a bar of 0.35 and 1.76 for predicting no change", "least_change_taken_as_resolved": "0.95 eV"}, "conduction offset": {"bar": "missed, with a mean error in a change of 0.70 eV, against a bar of 0.35 and 1.42 for predicting no change", "least_change_taken_as_resolved": "0.95 eV"}}}, "known_limit": "Our DFT code often warns that a k-mesh, which is shifted off Γ, lacks the crystal's symmetry. For 107 bulk crystals with that warning, the HSE06 gaps were within 0.1 eV of VASP's. Its effect on the slabs is untested.", "warnings": ["Nothing tests how far the two crystals would react in time, or whether this interface could be grown. Other faces, endings or oxygen contents can give very different values."], "caution": "Some of these results are doubtful; see the notes after them.", "substrate": {"formula": "PbSe", "space_group": "Fm-3m", "lattice_lengths_A": [6.145, 6.145, 6.145], "face": "(100)", "cells_in_the_ending": 1, "outer_planes_before_relaxing": "PbSe, PbSe at 3.1 Å", "on_the_relaxed_bare_face": "each element's outermost atom lies at a depth of 0.0 Å for Se and 0.1 Å for Pb", "hse06_gap_eV": 0.15, "r2scan_rvv10_gap_without_spin_orbit_coupling_eV": 0.57, "spin_orbit_coupling_included": true, "bare_ionisation_energy_eV": 4.52, "bare_electron_affinity_eV": 4.36}, "film": {"formula": "SiS2", "space_group": "Ibam", "lattice_lengths_A": [5.58, 9.494, 5.525], "face": "(010)", "cells_in_the_ending": 1, "outer_planes_before_relaxing": "S₂, Si₂ at 1.1 Å, S₂ at 2.3 Å", "on_the_relaxed_bare_face": "each element's outermost atom lies at a depth of 0.0 Å for S and 1.2 Å for Si", "note": "The lattice lengths are the unstrained crystal's, and the bare levels the strained film's.", "hse06_gap_eV": 3.87, "r2scan_rvv10_gap_without_spin_orbit_coupling_eV": 3.13, "spin_orbit_coupling_included": false, "bare_ionisation_energy_eV": 6.87, "bare_electron_affinity_eV": 3.01}, "fit": "5 cells of SiS₂(010) on 8 of PbSe(100), with [201] along [001], in 151.0 Å² and 248 atoms; the film is strained by −0.5% and −1.5% in the plane and +1.6% along its normal", "values": {"valence_offset_eV": -2.46, "conduction_offset_eV": 1.25, "work_of_separation_J_per_m2": 0.23, "shortest_distance_across_A": 3.45, "interface_dipole_eV": -0.11, "alignment": "straddling (type I), with the lower conduction edge in PbSe and the higher valence edge in PbSe"}, "standard_errors": {}, "definitions": {"valence_offset_eV": "The film's valence edge less the substrate's.", "conduction_offset_eV": "The film's conduction edge less the substrate's.", "work_of_separation_J_per_m2": "The energy to part the interface into two relaxed slabs, with the film still strained.", "shortest_distance_across_A": "The shortest distance between an atom of the substrate and one of the film.", "interface_dipole_eV": "How far joining raises the film's levels against the substrate's, from where a common vacuum level puts them."}, "search": ["the learned potential PET-MAD, with D3's dispersion, relaxed 32 placings, and has a work of separation of 0.29 J/m² for this one", "PbSe ends, before relaxing and in one cell of its face, in PbSe, PbSe at 3.1 Å", "SiS₂ ends, before relaxing and in one cell of its face, in S₂, Si₂ at 1.1 Å, S₂ at 2.3 Å"], "other_endings": [], "bonding": "shortest distance across 3.45 Å (S–Pb, the film's atom first); contacts within 1.17 times their covalent radii and 0.7 Å of both atoms' shortest: none", "structure": {"cell_A": [[8.69, 8.69, 0.0], [-8.69, 8.69, 0.0], [0.0, 0.0, 56.0]], "symbols": "Pb Se Pb Se Pb Se Pb Se Pb Se Pb Se Pb Se Pb Se Pb Se Pb Se Pb Se Pb Se Pb Se Pb Se Pb Se Pb Se Pb Se Pb Se Pb Se Pb Se Pb Se Pb Se Pb Se Pb Se Pb Se Pb Se Pb Se Pb Se Pb Se Pb Se Pb Se Pb Se Pb Se Pb Se Pb Se Pb Se Pb Se Pb Se Pb Se Pb Se Pb Se Pb Se Pb Se Pb Se Pb Se Pb Se Pb Se Pb Se Pb Se Pb Se Pb Se Pb Se Pb Se Pb Se Pb Se Pb Se Pb Se Pb Se Pb Se Pb Se Pb Se Pb Se Pb Se Pb Se S S Si Si S S S S Si Si S S S S Si Si S S S S Si Si S S S S Si Si S S S S Si Si S S S S Si Si S S S S Si Si S S S S Si Si S S S S Si Si S S S S Si Si S S S S Si Si S S S S Si Si S S S S Si Si S S S S Si Si S S S S Si Si S S S S Si Si S S S S Si Si S S S S Si Si S S S S Si Si S S", "substrate_atoms": 128, "positions_from_the_learned_potential_A": [[-2.18, 6.52, 7.18], [4.34, 13.03, 7.16], [4.34, 13.04, 10.05], [-2.18, 6.51, 10.06], [-2.17, 6.52, 13.26], [-4.35, 4.35, 13.26], [-4.35, 4.35, 16.34], [-2.17, 6.52, 16.34], [-2.17, 6.52, 19.41], [-4.35, 4.35, 19.41], [-4.35, 4.35, 22.48], [-2.17, 6.52, 22.48], [-2.19, 6.5, 25.69], [4.33, 13.02, 25.72], [4.31, 12.99, 28.62], [-2.18, 6.5, 28.56], [-2.18, 10.86, 7.18], [-4.35, 8.68, 7.16], [-4.35, 8.69, 10.05], [-2.18, 10.86, 10.06], [-2.17, 10.86, 13.26], [-4.35, 8.69, 13.26], [-4.35, 8.69, 16.34], [-2.17, 10.86, 16.34], [-2.17, 10.86, 19.41], [-4.35, 8.69, 19.41], [-4.35, 8.69, 22.48], [-2.17, 10.86, 22.48], [-2.18, 10.85, 25.71], [-4.36, 8.68, 25.69], [-4.34, 8.66, 28.62], [-2.18, 10.84, 28.58], [2.17, 2.17, 7.18], [-0.0, 17.37, 7.16], [8.69, 8.69, 10.05], [2.17, 2.17, 10.06], [2.17, 2.17, 13.26], [0.0, 0.0, 13.26], [0.0, 0.0, 16.34], [2.17, 2.17, 16.34], [2.17, 2.17, 19.41], [0.0, 0.0, 19.41], [0.0, 0.0, 22.48], [2.17, 2.17, 22.48], [2.18, 2.18, 25.7], [-8.68, 8.7, 25.62], [0.01, 0.01, 28.55], [2.17, 2.21, 28.57], [2.17, 6.52, 7.18], [-0.0, 4.34, 7.16], [-0.0, 4.34, 10.05], [2.17, 6.51, 10.06], [2.17, 6.52, 13.26], [0.0, 4.35, 13.26], [0.0, 4.35, 16.34], [2.17, 6.52, 16.34], [2.17, 6.52, 19.41], [0.0, 4.35, 19.41], [0.0, 4.35, 22.48], [2.17, 6.52, 22.48], [2.17, 6.51, 25.69], [-0.01, 4.34, 25.68], [0.01, 4.33, 28.59], [2.17, 6.53, 28.56], [2.17, 10.86, 7.18], [-0.0, 8.68, 7.16], [-0.0, 8.69, 10.05], [2.17, 10.86, 10.06], [2.17, 10.86, 13.26], [0.0, 8.69, 13.26], [0.0, 8.69, 16.34], [2.17, 10.86, 16.34], [2.17, 10.86, 19.41], [0.0, 8.69, 19.41], [0.0, 8.69, 22.48], [2.17, 10.86, 22.48], [2.15, 10.86, 25.69], [-0.02, 8.67, 25.62], [-0.02, 8.64, 28.54], [2.14, 10.85, 28.56], [2.17, 15.21, 7.18], [-0.0, 13.03, 7.16], [-0.0, 13.04, 10.05], [2.17, 15.2, 10.06], [-6.52, 6.52, 13.26], [0.0, 13.04, 13.26], [0.0, 13.04, 16.34], [-6.52, 6.52, 16.34], [-6.52, 6.52, 19.41], [0.0, 13.04, 19.41], [0.0, 13.04, 22.48], [-6.52, 6.52, 22.48], [2.17, 15.21, 25.71], [-0.01, 13.03, 25.69], [-0.0, 13.01, 28.62], [-6.51, 6.52, 28.6], [6.51, 6.52, 7.18], [-4.35, 13.03, 7.16], [4.34, 4.34, 10.05], [6.51, 6.51, 10.06], [6.52, 6.52, 13.26], [4.35, 4.35, 13.26], [4.35, 4.35, 16.34], [6.52, 6.52, 16.34], [6.52, 6.52, 19.41], [4.35, 4.35, 19.41], [4.35, 4.35, 22.48], [6.52, 6.52, 22.48], [-2.16, 15.21, 25.7], [4.35, 4.35, 25.72], [-4.33, 13.04, 28.62], [-2.15, 15.23, 28.57], [6.51, 10.86, 7.18], [4.34, 8.68, 7.16], [4.34, 8.69, 10.05], [6.51, 10.86, 10.06], [-2.17, 2.17, 13.26], [4.35, 8.69, 13.26], [4.35, 8.69, 16.34], [-2.17, 2.17, 16.34], [-2.17, 2.17, 19.41], [4.35, 8.69, 19.41], [4.35, 8.69, 22.48], [-2.17, 2.17, 22.48], [6.51, 10.85, 25.69], [4.34, 8.69, 25.68], [4.36, 8.67, 28.57], [6.52, 10.84, 28.56], [2.61, 7.96, 48.84], [0.73, 10.99, 48.84], [-0.94, 10.34, 47.68], [1.67, 9.47, 47.68], [3.34, 10.13, 46.53], [-0.0, 8.81, 46.54], [0.86, 11.41, 43.92], [2.47, 7.53, 43.92], [0.8, 6.86, 42.78], [-1.81, 7.73, 42.78], [-0.14, 8.4, 41.64], [3.47, 10.54, 41.64], [2.6, 7.94, 39.1], [0.73, 11.01, 39.09], [-0.94, 10.34, 37.95], [1.67, 9.47, 37.96], [3.33, 10.14, 36.81], [-0.01, 8.8, 36.82], [0.87, 11.4, 34.22], [2.48, 7.52, 34.24], [2.55, 12.1, 33.1], [-0.07, 12.95, 33.11], [-0.13, 8.36, 31.96], [-1.73, 12.28, 31.93], [0.87, 2.74, 48.84], [-1.01, 5.78, 48.84], [-2.68, 5.13, 47.68], [-0.07, 4.26, 47.68], [1.6, 4.92, 46.53], [-1.74, 3.6, 46.54], [-0.88, 6.2, 43.92], [0.73, 2.32, 43.92], [-0.94, 1.65, 42.78], [5.14, 11.21, 42.78], [-1.88, 3.19, 41.64], [1.73, 5.33, 41.64], [0.86, 2.72, 39.1], [-1.01, 5.8, 39.09], [-2.68, 5.13, 37.95], [-0.07, 4.26, 37.96], [1.6, 4.92, 36.81], [-1.74, 3.59, 36.82], [-0.91, 6.23, 34.29], [0.76, 2.29, 34.29], [0.78, 6.82, 33.15], [-1.82, 7.74, 33.11], [-1.82, 3.3, 32.07], [-3.48, 7.09, 31.94], [-0.87, 14.91, 48.84], [5.94, 9.26, 48.84], [4.27, 8.61, 47.68], [6.88, 7.74, 47.68], [-0.14, 17.09, 46.53], [5.21, 7.07, 46.54], [6.08, 9.68, 43.92], [-1.01, 14.49, 43.92], [-2.68, 13.82, 42.78], [3.4, 6.0, 42.78], [5.07, 6.66, 41.64], [-0.01, 0.11, 41.64], [-0.88, 14.89, 39.1], [5.94, 9.27, 39.09], [4.27, 8.6, 37.95], [6.88, 7.73, 37.96], [-0.14, 17.09, 36.81], [5.21, 7.06, 36.82], [6.08, 9.69, 34.24], [-1.02, 14.5, 34.22], [-0.93, 1.69, 33.15], [5.17, 11.28, 33.15], [4.99, 6.56, 31.9], [3.55, 10.64, 31.91], [-2.61, 9.69, 48.84], [-4.49, 12.73, 48.84], [2.54, 3.39, 47.68], [-3.55, 11.21, 47.68], [-1.88, 11.87, 46.53], [-5.22, 10.55, 46.54], [4.34, 4.46, 43.92], [-2.75, 9.27, 43.92], [-4.42, 8.6, 42.78], [-7.02, 9.47, 42.78], [-5.36, 10.14, 41.64], [-1.74, 12.28, 41.64], [-2.61, 9.68, 39.1], [-4.49, 12.75, 39.09], [2.53, 3.39, 37.95], [-3.55, 11.21, 37.96], [-1.88, 11.88, 36.81], [-5.22, 10.54, 36.82], [4.36, 4.42, 34.27], [-2.75, 9.29, 34.24], [-2.69, 13.8, 33.09], [3.37, 5.93, 33.14], [-5.35, 10.1, 31.94], [1.67, 5.22, 32.06], [-4.34, 4.48, 48.84], [-6.23, 7.52, 48.84], [0.8, 15.56, 47.68], [-5.28, 6.0, 47.68], [-3.62, 6.66, 46.53], [1.74, 14.02, 46.54], [-6.09, 7.94, 43.92], [4.2, 12.75, 43.92], [2.53, 12.08, 42.78], [-0.07, 12.95, 42.78], [1.6, 13.61, 41.64], [-3.48, 7.06, 41.64], [-4.35, 4.46, 39.1], [-6.22, 7.53, 39.09], [0.8, 15.55, 37.95], [-5.29, 6.0, 37.96], [-3.62, 6.66, 36.81], [1.73, 14.02, 36.82], [-6.1, 7.91, 34.24], [4.18, 12.78, 34.28], [-4.42, 8.6, 33.13], [-7.02, 9.46, 33.11], [1.59, 13.62, 31.94], [-0.02, 0.16, 31.95]], "relaxed_positions_A": [[-2.18, 6.52, 7.18], [4.34, 13.03, 7.16], [4.34, 13.04, 10.05], [-2.18, 6.51, 10.06], [-2.17, 6.52, 13.26], [-4.35, 4.35, 13.26], [-4.35, 4.35, 16.34], [-2.17, 6.52, 16.34], [-2.17, 6.52, 19.41], [-4.35, 4.35, 19.41], [-4.35, 4.35, 22.48], [-2.17, 6.52, 22.48], [-2.19, 6.5, 25.67], [4.33, 13.02, 25.69], [4.33, 13.0, 28.58], [-2.17, 6.49, 28.59], [-2.18, 10.86, 7.18], [-4.35, 8.68, 7.16], [-4.35, 8.69, 10.05], [-2.18, 10.86, 10.06], [-2.17, 10.86, 13.26], [-4.35, 8.69, 13.26], [-4.35, 8.69, 16.34], [-2.17, 10.86, 16.34], [-2.17, 10.86, 19.41], [-4.35, 8.69, 19.41], [-4.35, 8.69, 22.48], [-2.17, 10.86, 22.48], [-2.18, 10.85, 25.68], [-4.35, 8.69, 25.68], [-4.35, 8.67, 28.58], [-2.18, 10.84, 28.6], [2.17, 2.17, 7.18], [-0.0, 17.37, 7.16], [8.69, 8.69, 10.05], [2.17, 2.17, 10.06], [2.17, 2.17, 13.26], [0.0, 0.0, 13.26], [0.0, 0.0, 16.34], [2.17, 2.17, 16.34], [2.17, 2.17, 19.41], [0.0, 0.0, 19.41], [0.0, 0.0, 22.48], [2.17, 2.17, 22.48], [2.18, 2.17, 25.67], [-8.69, 8.7, 25.61], [0.01, 0.01, 28.51], [2.16, 2.19, 28.59], [2.17, 6.52, 7.18], [-0.0, 4.34, 7.16], [-0.0, 4.34, 10.05], [2.17, 6.51, 10.06], [2.17, 6.52, 13.26], [0.0, 4.35, 13.26], [0.0, 4.35, 16.34], [2.17, 6.52, 16.34], [2.17, 6.52, 19.41], [0.0, 4.35, 19.41], [0.0, 4.35, 22.48], [2.17, 6.52, 22.48], [2.17, 6.51, 25.67], [-0.0, 4.34, 25.67], [-0.0, 4.33, 28.56], [2.18, 6.53, 28.59], [2.17, 10.86, 7.18], [-0.0, 8.68, 7.16], [-0.0, 8.69, 10.05], [2.17, 10.86, 10.06], [2.17, 10.86, 13.26], [0.0, 8.69, 13.26], [0.0, 8.69, 16.34], [2.17, 10.86, 16.34], [2.17, 10.86, 19.41], [0.0, 8.69, 19.41], [0.0, 8.69, 22.48], [2.17, 10.86, 22.48], [2.15, 10.85, 25.67], [-0.01, 8.68, 25.61], [-0.02, 8.66, 28.51], [2.14, 10.85, 28.59], [2.17, 15.21, 7.18], [-0.0, 13.03, 7.16], [-0.0, 13.04, 10.05], [2.17, 15.2, 10.06], [-6.52, 6.52, 13.26], [0.0, 13.04, 13.26], [0.0, 13.04, 16.34], [-6.52, 6.52, 16.34], [-6.52, 6.52, 19.41], [0.0, 13.04, 19.41], [0.0, 13.04, 22.48], [-6.52, 6.52, 22.48], [2.17, 15.2, 25.68], [-0.01, 13.03, 25.67], [-0.0, 13.02, 28.58], [-6.52, 6.53, 28.62], [6.51, 6.52, 7.18], [-4.35, 13.03, 7.16], [4.34, 4.34, 10.05], [6.51, 6.51, 10.06], [6.52, 6.52, 13.26], [4.35, 4.35, 13.26], [4.35, 4.35, 16.34], [6.52, 6.52, 16.34], [6.52, 6.52, 19.41], [4.35, 4.35, 19.41], [4.35, 4.35, 22.48], [6.52, 6.52, 22.48], [-2.16, 15.21, 25.67], [4.35, 4.35, 25.69], [-4.34, 13.05, 28.58], [-2.15, 15.22, 28.6], [6.51, 10.86, 7.18], [4.34, 8.68, 7.16], [4.34, 8.69, 10.05], [6.51, 10.86, 10.06], [-2.17, 2.17, 13.26], [4.35, 8.69, 13.26], [4.35, 8.69, 16.34], [-2.17, 2.17, 16.34], [-2.17, 2.17, 19.41], [4.35, 8.69, 19.41], [4.35, 8.69, 22.48], [-2.17, 2.17, 22.48], [6.51, 10.86, 25.66], [4.34, 8.69, 25.67], [4.34, 8.68, 28.55], [6.51, 10.85, 28.58], [2.61, 7.96, 48.82], [0.73, 11.0, 48.82], [-0.94, 10.35, 47.66], [1.67, 9.48, 47.66], [3.34, 10.14, 46.51], [-0.0, 8.81, 46.51], [0.86, 11.42, 43.9], [2.47, 7.54, 43.89], [0.8, 6.87, 42.75], [-1.81, 7.74, 42.75], [-0.14, 8.4, 41.61], [3.47, 10.54, 41.62], [2.6, 7.94, 39.07], [0.73, 11.01, 39.07], [-0.94, 10.34, 37.93], [1.67, 9.48, 37.93], [3.34, 10.14, 36.79], [-0.01, 8.8, 36.79], [0.87, 11.41, 34.2], [2.47, 7.51, 34.23], [2.54, 12.1, 33.07], [-0.07, 12.95, 33.08], [-0.13, 8.36, 31.96], [-1.73, 12.28, 31.92], [0.87, 2.75, 48.82], [-1.01, 5.78, 48.82], [-2.68, 5.13, 47.66], [-0.07, 4.26, 47.66], [1.6, 4.92, 46.51], [-1.74, 3.6, 46.51], [-0.87, 6.2, 43.9], [0.73, 2.32, 43.89], [-0.94, 1.65, 42.75], [5.14, 11.21, 42.75], [-1.88, 3.19, 41.61], [1.73, 5.33, 41.62], [0.86, 2.73, 39.07], [-1.01, 5.8, 39.07], [-2.68, 5.13, 37.93], [-0.07, 4.26, 37.93], [1.6, 4.93, 36.79], [-1.74, 3.59, 36.79], [-0.91, 6.23, 34.28], [0.77, 2.29, 34.29], [0.78, 6.82, 33.13], [-1.82, 7.74, 33.09], [-1.82, 3.3, 32.07], [-3.48, 7.09, 31.93], [-0.87, 14.91, 48.82], [5.94, 9.26, 48.82], [4.28, 8.61, 47.66], [6.88, 7.74, 47.66], [-0.14, 17.09, 46.51], [5.21, 7.08, 46.51], [6.08, 9.68, 43.9], [-1.01, 14.49, 43.89], [-2.68, 13.82, 42.75], [3.4, 6.0, 42.75], [5.07, 6.67, 41.61], [-0.01, 0.11, 41.62], [-0.87, 14.89, 39.07], [5.94, 9.28, 39.07], [4.27, 8.61, 37.93], [6.88, 7.74, 37.93], [-0.14, 17.09, 36.79], [5.21, 7.07, 36.79], [6.08, 9.69, 34.24], [-1.02, 14.5, 34.2], [-0.93, 1.7, 33.14], [5.17, 11.28, 33.14], [4.99, 6.57, 31.89], [3.56, 10.64, 31.9], [-2.61, 9.7, 48.82], [-4.49, 12.73, 48.82], [2.54, 3.39, 47.66], [-3.55, 11.22, 47.66], [-1.88, 11.87, 46.51], [-5.22, 10.55, 46.51], [4.34, 4.47, 43.9], [-2.75, 9.28, 43.89], [-4.42, 8.61, 42.75], [-7.02, 9.48, 42.75], [-5.35, 10.14, 41.61], [-1.74, 12.28, 41.62], [-2.61, 9.68, 39.07], [-4.48, 12.75, 39.07], [2.53, 3.39, 37.93], [-3.55, 11.21, 37.93], [-1.88, 11.88, 36.79], [-5.22, 10.54, 36.79], [4.36, 4.42, 34.26], [-2.75, 9.29, 34.23], [-2.69, 13.8, 33.07], [3.37, 5.93, 33.12], [-5.35, 10.11, 31.94], [1.67, 5.22, 32.06], [-4.34, 4.48, 48.82], [-6.23, 7.52, 48.82], [0.8, 15.56, 47.66], [-5.28, 6.0, 47.66], [-3.62, 6.66, 46.51], [1.74, 14.03, 46.51], [-6.09, 7.94, 43.9], [4.21, 12.75, 43.89], [2.53, 12.08, 42.75], [-0.07, 12.95, 42.75], [1.6, 13.62, 41.61], [-3.48, 7.07, 41.62], [-4.35, 4.47, 39.07], [-6.22, 7.54, 39.07], [0.8, 15.56, 37.93], [-5.29, 6.0, 37.93], [-3.62, 6.67, 36.79], [1.73, 14.02, 36.79], [-6.1, 7.92, 34.23], [4.18, 12.79, 34.27], [-4.42, 8.6, 33.11], [-7.02, 9.47, 33.09], [1.59, 13.62, 31.92], [-0.02, 0.16, 31.96]], "largest_force_eV_per_A": 0.031}, "notes_on_the_results": {"warnings": ["Spin–orbit coupling may close or invert PbSe's gap, so its edges may be out by a few tenths of an eV.", "The comparison with measurements had no search of the whole zone, and took every spin–orbit shift from r²SCAN, so it doesn't test how the edges of PbSe are found here."]}, "run_times": ["structure search with the learned potential PET-MAD and D3 (248 atoms): 420 s on 16 vCPUs (AMD EPYC).", "r²SCAN+rVV10 potentials and edges of a bulk crystal in our DFT code, 2 runs (2 to 6 atoms): 4 s each on 16 vCPUs (AMD EPYC).", "HSE06 band edges of a bulk crystal in our DFT code, 2 runs (2 to 6 atoms): 6 to 7 s each on 16 vCPUs (AMD EPYC).", "r²SCAN+rVV10 relaxation of a slab in our DFT code, 3 runs (120 to 248 atoms): 111 to 472 s each on 16 vCPUs (AMD EPYC, Intel Xeon).", "r²SCAN+rVV10 single point of a slab in our DFT code, 3 runs (120 to 248 atoms): 51 to 252 s each on 16 vCPUs (AMD EPYC, Intel Xeon).", "HSE06 band edges of PbSe, at listed points and over the zone, in our DFT code (2 atoms): 9 s on 16 vCPUs (Intel Xeon).", "HSE06 band edges of PbSe over the zone, without and with spin–orbit coupling, each started from r²SCAN, in our DFT code (2 atoms): 41 s on 16 vCPUs (Intel Xeon).", "HSE06 band edges of SiS₂, at listed points and over the zone, in our DFT code (6 atoms): 10 s on 16 vCPUs (Intel Xeon)."]}